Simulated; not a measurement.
{"formula": "Ba3Lu2OsO9", "space_group": "P-3m1", "property": "magnetic ordering temperature, exchange couplings and magnons", "method": {"name": "r²SCAN linear response, with a classical Monte Carlo", "program": "The DFT code and UppASD 6.0.2"}, "notes": ["These values belong to the calculated collinear order, which may well not be the real one, and another order would have others.", "The spins are turned slightly, with all the electrons free to relax, and the energy is mapped on E = −Σ J e·e over pairs of unit vectors, so a positive J favours parallel spins.", "The Curie–Weiss temperature is much rougher than an ordering temperature, and can have the wrong sign where couplings compete.", "A coupling's neighbours are the number of such pairs that an atom of its first site has, on average.", "The values leave out spin–orbit coupling.", "The remaining notes are on the crystal's structure and ground state.", "Without a U, r²SCAN can turn an insulating oxide or halide with moments into a metal.", "The magnetic orders were compared without spin–orbit coupling, which is strong on Os, and can change which is lowest.", "r²SCAN can give a metal moments that are too large, or that the real one lacks, and can choose the wrong order."], "caution": "Some of these results are doubtful; see the notes after them.", "values": {"curie_temperature_K": 83, "mean_field_temperature_K": 155, "curie_weiss_temperature_K": 155, "model_keeps_the_order": true, "magnon_bandwidth_meV": 63, "mean_spins_with_what_they_induce_μB": {"Os": 2.0}, "chief_couplings": [{"pair": "Os–Os", "distance_Å": 5.95, "neighbours": 6, "J_meV": 7.58}, {"pair": "Os–Os", "distance_Å": 7.27, "neighbours": 2, "J_meV": 0.6}, {"pair": "Os–Os", "distance_Å": 9.39, "neighbours": 12, "J_meV": 0.13}, {"pair": "Os–Os", "distance_Å": 10.3, "neighbours": 6, "J_meV": -0.3}, {"pair": "Os–Os", "distance_Å": 11.9, "neighbours": 6, "J_meV": -0.85}]}, "structure": {"cell": {"a": 5.948, "c": 7.269}, "sites": [["Ba", "1a", 0, 0, 0], ["Ba", "2d", "1/3", "2/3", 0.3192], ["Lu", "2d", "1/3", "2/3", 0.8315], ["Os", "1b", 0, 0, 0.5], ["O", "3e", 0.5, 0, 0], ["O", "6i", 0.154, 0.846, 0.6506]], "relaxed_in": "r²SCAN", "starting_structure": "a guess, made by putting other elements into another crystal's structure, and relaxing or resizing it with learned potentials"}, "ground_state": {"method": "r²SCAN", "program": "dft", "energy_above_hull_meV_per_atom": 0, "magnetic_order": "ferromagnetic", "kind_of_order_is_decided_in_this_method": false}, "notes_on_the_results": {"notes": ["An oxide or a halide without a gap is often a false metal, whose couplings can be far from the real crystal's.", "In this calculation it is a metal.", "All of one atom's couplings add up to: Os +40.2 meV. The model fades them out between 12 and 24 Å, and each sum is of the faded ones, though the chief couplings are given whole.", "In the model this order is stable against every small turn, so no spiral, canting or other order lies lower.", "The magnons are from linear spin-wave theory without anisotropy, and the stiffness D of ħω = Dq² is 101 meV Å², the geometric mean of three principal values that run from 37 to 170. That is an exchange stiffness A of 0.36 pJ/m. But the long waves depend too much on distant couplings for that to be given as a value. The higher magnons would be broadened by the electrons' spin flips.", "The response is on a k-mesh of 525 points, with a smearing of 0.1 eV.", "A metal's distant couplings converge slowly. In our test on 142 metals of up to 16 atoms, by the force theorem, a k-mesh 1.5 times as fine, with the couplings faded out by 36 Å, changed the mean-field temperature by a median 1%. It changed those stiffnesses and magnon speeds that we would give as values by a median 3%, and one in ten by over 14%, and it reversed the order's stability against small turns in 9 of the metals.", "The remaining notes are on the crystal's structure and ground state.", "The magnetic order is undecided, since the lowest states are too close to rank with confidence.", "The Os ions lie on a symmetry axis and, by a rough count from the net moment, may have their d level partly filled. Uniform strains that split it led to no clearly lower state, but no run started from a Jahn–Teller distortion that alternates from ion to ion. So r²SCAN could have missed a gap that needs such a distortion, or an order of the orbitals or charges.", "The ground state's Fermi level lies about 0.2 eV below a gap of about 0.5 eV, with 1 hole between them for every 15 atoms.", "Spin–orbit coupling takes the ground state's density of states at the Fermi level from 0.40 to 0.26 per eV per atom."]}, "run_times": {"this_property": ["r²SCAN single point with exchange couplings (15 atoms, 525 k-points, spin-polarised): 5.7 min on 8 vCPUs (Intel Xeon).", "UppASD, classical Heisenberg Monte Carlo temperature scan with the model's ground state and spin waves (1 spin and 129 couplings per cell, supercells of some thousands of spins): 2.2 min on 2 vCPUs (AMD EPYC).", "Together these used 50 vCPU-minutes."]}}